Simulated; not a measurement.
{"material": "P6₃/mmc Pm(0001) on I-42m Cu₂ZnGeSe₄(101)", "family": "metals on semiconductors and insulators", "design": {"substrate": "Cu2ZnGeSe4", "film": "Pm", "fit": 1}, "method": "One abrupt interface between two stoichiometric slabs in vacuum, at 0 K, with the film strained to the substrate. Indices are on the axes of each space group's standard setting. Each crystal was relaxed beforehand in r²SCAN+rVV10 in VASP. The learned potential PET-MAD ranked its faces and endings, and with D3 chose the arrangement, and but for magnetic metals and some other magnets set the film's thinning and inner displacements and each slab's far face, which DFT holds as they are. r²SCAN+rVV10 in our DFT code (PAW, 480 eV, dipole correction) relaxed up to 6 Å on each side of the interface, and the same atoms of each slab alone, for up to three pairs of endings. The values are those of the pair with the highest work of separation less the cost of its two cuts, which is the potential's less what the bare slabs gain in DFT. Band edges are those of the unstrained bulk crystals in HSE06, plus any spin–orbit shift from r²SCAN in VASP, lined up by the atoms' potentials in each slab's middle, and followed to the interface along any field there.", "check_against_measurements": {"summary": "The barriers were compared with published measurements on 249 pairs, whatever face was measured and with a pair's two barriers related by its measured gap, and were 0.45 eV off for electrons and 0.53 for holes (root mean square), with the largest misses on wide gaps. Their differences between two substrates under one metal beat predicting none, though for electrons only narrowly without the gaps of over 5 eV, but those between two metals on one substrate didn't: they were 0.44 eV off against 0.38, though 70% of those measured at 0.2 eV or more had the right sign. The works were compared with those of 62 pairs, mostly from liquid drops on ceramics or glass and then raised by 28% (the median by which the solid metals' calculated surface energies exceed their liquids' measured surface tensions), and were 0.76 J/m² too high on average, most of all on nitrides, SiC and diamond, and their differences were worse than predicting none (1.04 against 0.54 J/m²). The dipole is unchecked. Where two metals' barriers were calculated to differ by 0.65 eV or more, the measured difference was typically a third of that, so a ranking of metals is the calculation's, and may not hold in real contacts. The 25 electron barriers that were calculated at 0.6 eV or less, with 1.5 eV or more for holes, were 0.5 eV too low on average. About a fifth of the library was added after this comparison: most of its magnets, ordered alloys and semimetals, every crystal of over 24 atoms, and those with Pr, Nd or a noble gas. Eleven electron barriers with those metals, seven of them Cr's, were then 0.77 eV off, or 0.43 without Cr on BN, which was 2.2 eV too low. Three more were stopped unfinished.", "properties": {"electron barrier": {"bar": "missed, with an error in a change of substrate of 0.63 eV, against a bar of 0.40 and 1.31 for predicting no change", "least_change_taken_as_resolved": "0.65 eV"}, "hole barrier": {"bar": "missed, with an error in a change of substrate of 0.80 eV, against a bar of 0.40 and 1.71 for predicting no change", "least_change_taken_as_resolved": "0.8 eV"}}, "failed": {"a barrier's change between two metals on one substrate": "an error of 0.44 eV, against a bar of 0.40 and 0.38 for predicting no change", "work of separation": "an error in a change of 1.04 J/m², against a bar of 0.45 and 0.54 for predicting no change"}}, "known_limit": "Against measurements of liquid metals on crystals with a gap, this method's works of separation did worse than predicting no change. They are those of ideal, clean faces, and can be many times the measured ones, above all on diamond, SiC and nitrides. Our DFT code often warns that a k-mesh, which is shifted off Γ, lacks the crystal's symmetry. For 107 bulk crystals with that warning, the HSE06 gaps were within 0.1 eV of VASP's. Its effect on the slabs is untested.", "warnings": ["The 4f electrons of Pm are held in the core, as for a trivalent atom, by pslibrary's PAW files with an added f projector that was set by agreement with VASP.", "Nothing tests how far the two crystals would react in time, or whether this interface could be grown. Other faces, endings or oxygen contents can give very different values."], "caution": "Some of these results are doubtful; see the notes after them.", "substrate": {"formula": "Cu2ZnGeSe4", "space_group": "I-42m", "lattice_lengths_A": [5.562, 5.562, 11.136], "face": "(101)", "cells_in_the_ending": 1, "outer_planes_before_relaxing": "Se, Ge at 0.6 Å, Se at 1.2 Å, Cu at 1.8 Å", "on_the_relaxed_bare_face": "each element's outermost atom lies at a depth of 0.0 Å for Se, 1.1 Å for Ge, 1.7 Å for Cu and 3.0 Å for Zn", "hse06_gap_eV": 0.8, "r2scan_rvv10_gap_without_spin_orbit_coupling_eV": 0.11, "spin_orbit_coupling_included": true, "bare_ionisation_energy_eV": 5.71, "bare_electron_affinity_eV": 4.92}, "film": {"formula": "Pm", "space_group": "P6_3/mmc", "lattice_lengths_A": [3.66, 3.66, 11.747], "face": "(0001)", "cells_in_the_ending": 1, "outer_planes_before_relaxing": "Pm, Pm at 2.9 Å", "note": "The lattice lengths are the unstrained crystal's, and the bare levels the strained film's.", "bare_work_function_eV": 3.36}, "fit": "12 cells of Pm(0001) on 4 of Cu₂ZnGeSe₄(101), with [1-210] along [010], in 138.5 Å² and 208 atoms; the film is strained by +1.3% and −1.8% in the plane and +0.5% along its normal", "values": {"electron_barrier_eV": -0.02, "hole_barrier_eV": 0.82, "work_of_separation_J_per_m2": 2.79, "shortest_distance_across_A": 2.8, "interface_dipole_eV": -1.53}, "standard_errors": {"electron_barrier_eV": 0.2, "hole_barrier_eV": 0.2, "interface_dipole_eV": 0.2}, "definitions": {"electron_barrier_eV": "The substrate's conduction edge less the Fermi level.", "hole_barrier_eV": "The Fermi level less the substrate's valence edge.", "work_of_separation_J_per_m2": "The energy to part the interface into two relaxed slabs, with the film still strained.", "shortest_distance_across_A": "The shortest distance between an atom of the substrate and one of the film.", "interface_dipole_eV": "How far joining raises the film's levels against the substrate's, from where a common vacuum level puts them.", "standard_errors": "Rough allowances for tied endings, a field in a slab, charge in r²SCAN's bands or a semimetal's gap on the k-mesh. They aren't statistical, and leave out the method's own error."}, "search": ["the learned potential PET-MAD, with D3's dispersion, relaxed 32 placings of 2 pairs of endings, and has a work of separation of 2.74 J/m² for this one", "Cu₂ZnGeSe₄ ends, before relaxing and in one cell of its face, in Se, Ge at 0.6 Å, Se at 1.2 Å, Cu at 1.8 Å", "Pm ends, before relaxing and in one cell of its face, in Pm, Pm at 2.9 Å", "the potential has no spin, and was given La in place of Pm"], "other_endings": ["in the same DFT with Cu₂ZnGeSe₄ ending in Cu, Se at 0.6 Å, Zn at 1.2 Å, Se at 1.9 Å, which ranks 0.29 J/m² behind: electron barrier 0.42 eV, hole barrier 0.37 eV, dipole −2.00 eV and work of separation 2.50 J/m², with a bare ionisation energy of 5.73 eV for Cu₂ZnGeSe₄ and Pm–Se nearest across (its joined cell's furthest atom, of Pm, moved 3.36 Å; less sure, for charge in r²SCAN's own bands, a rearranged joined cell, a rearranged bare slab, the start of a reaction or of mixing, a slab that may have changed form and an unsettled relaxation)"], "bonding": "shortest distance across 2.80 Å (Pm–Se, the film's atom first); contacts within 1.17 times their covalent radii and 0.7 Å of both atoms' shortest: Pm–Se 18.1 per nm² at 2.80–3.56 Å, Pm–Ge 10.8 per nm² at 2.81–3.37 Å, Pm–Cu 2.9 per nm² at 3.08–3.51 Å, Pm–Zn 1.4 per nm² at 3.42–3.47 Å", "structure": {"cell_A": [[-11.123, 0.0, 0.0], [0.0, -12.448, 0.0], [0.0, 0.0, 48.0]], "symbols": "Cu Se Zn Se Cu Se Ge Se Cu Se Zn Se Cu Se Ge Se Cu Se Zn Se Cu Se Ge Se Cu Se Zn Se Cu Se Ge Se Cu Se Zn Se Cu Se Ge Se Cu Se Zn Se Cu Se Ge Se Cu Se Zn Se Cu Se Ge Se Cu Se Zn Se Cu Se Ge Se Cu Se Zn Se Cu Se Ge Se Cu Se Zn Se Cu Se Ge Se Cu Se Zn Se Cu Se Ge Se Cu Se Zn Se Cu Se Ge Se Cu Se Zn Se Cu Se Ge Se Cu Se Zn Se Cu Se Ge Se Cu Se Zn Se Cu Se Ge Se Cu Se Zn Se Cu Se Ge Se Cu Se Zn Se Cu Se Ge Se Cu Se Zn Se Cu Se Ge Se Cu Se Zn Se Cu Se Ge Se Cu Se Zn Se Cu Se Ge Se Pm Pm Pm Pm Pm Pm Pm Pm Pm Pm Pm Pm Pm Pm Pm Pm Pm Pm Pm Pm Pm Pm Pm Pm Pm Pm Pm Pm Pm Pm Pm Pm Pm Pm Pm Pm Pm Pm Pm Pm Pm Pm Pm Pm Pm Pm Pm Pm", "substrate_atoms": 160, "positions_from_the_learned_potential_A": [[-5.38, -3.16, 7.37], [-3.96, -1.66, 6.55], [-2.36, -6.52, 8.02], [-7.05, -4.24, 8.44], [-3.15, -2.33, 8.7], [-1.52, -0.62, 9.5], [-5.55, -4.89, 10.18], [-4.2, -3.01, 10.76], [-5.63, -1.17, 11.33], [-6.92, -5.64, 12.01], [-2.78, -3.72, 12.64], [-1.36, -1.79, 13.26], [-5.56, -6.21, 13.88], [-4.2, -4.37, 14.55], [-5.56, -2.47, 15.12], [-4.2, -0.58, 15.7], [-2.78, -4.96, 16.37], [-6.92, -3.15, 16.99], [-2.78, -1.23, 17.61], [-4.14, -5.53, 18.24], [-5.56, -3.72, 18.86], [-4.2, -1.89, 19.52], [-2.78, -6.21, 20.1], [-6.98, -4.32, 20.68], [-2.78, -2.48, 21.34], [-1.36, -0.67, 21.96], [-5.56, -4.97, 22.59], [-4.14, -3.05, 23.21], [-5.56, -1.24, 23.83], [-6.98, -5.62, 24.5], [-2.78, -3.73, 25.08], [-1.52, -1.74, 25.55], [-5.59, -6.23, 26.31], [-4.2, -4.4, 26.91], [-5.53, -2.38, 27.44], [-4.06, -0.62, 28.18], [-2.76, -5.07, 28.65], [-1.48, -3.08, 29.09], [-3.14, -1.72, 30.21], [-4.16, -5.55, 30.61], [-2.6, -9.39, 7.37], [-1.18, -7.89, 6.55], [-10.7, -0.29, 8.02], [-4.27, -10.46, 8.44], [-0.37, -8.56, 8.7], [-9.86, -6.85, 9.5], [-2.77, -11.12, 10.18], [-1.42, -9.23, 10.76], [-2.85, -7.39, 11.33], [-4.14, -11.86, 12.01], [0.0, -9.94, 12.64], [-9.71, -8.02, 13.26], [-2.78, -12.43, 13.88], [-1.42, -10.59, 14.55], [-2.78, -8.7, 15.12], [-1.42, -6.8, 15.7], [0.0, -11.19, 16.37], [-4.14, -9.38, 16.99], [-0.0, -7.45, 17.61], [-1.36, -11.76, 18.24], [-2.78, -9.95, 18.86], [-1.42, -8.11, 19.52], [0.0, -12.44, 20.1], [-4.2, -10.54, 20.68], [0.0, -8.7, 21.34], [-9.71, -6.89, 21.96], [-2.78, -11.19, 22.59], [-1.36, -9.27, 23.21], [-2.78, -7.46, 23.83], [-4.2, -11.85, 24.5], [0.0, -9.95, 25.08], [-9.72, -8.1, 25.74], [-2.75, -12.3, 26.35], [-1.26, -10.56, 27.04], [-2.72, -8.66, 27.5], [-1.27, -6.88, 28.33], [-10.82, -10.93, 28.91], [-8.78, -9.8, 29.93], [-0.41, -7.0, 30.66], [-1.35, -10.89, 30.72], [-10.94, -3.16, 7.37], [-9.52, -1.66, 6.55], [-7.92, -6.52, 8.02], [-1.49, -4.24, 8.44], [-8.71, -2.33, 8.7], [-7.08, -0.62, 9.5], [-11.11, -4.89, 10.18], [-9.76, -3.01, 10.76], [-0.07, -1.17, 11.33], [-1.36, -5.64, 12.01], [-8.34, -3.72, 12.64], [-6.92, -1.79, 13.26], [-0.0, -6.21, 13.88], [-9.76, -4.37, 14.55], [-0.0, -2.47, 15.12], [-9.76, -0.58, 15.7], [-8.34, -4.96, 16.37], [-1.36, -3.15, 16.99], [-8.34, -1.23, 17.61], [-9.71, -5.53, 18.24], [-0.0, -3.72, 18.86], [-9.76, -1.89, 19.52], [-8.34, -6.21, 20.1], [-1.42, -4.32, 20.68], [-8.34, -2.48, 21.34], [-6.92, -0.67, 21.96], [0.0, -4.97, 22.59], [-9.71, -3.05, 23.21], [-0.0, -1.24, 23.83], [-1.42, -5.62, 24.5], [-8.34, -3.73, 25.08], [-7.03, -1.8, 25.62], [-0.02, -6.28, 26.34], [-9.86, -4.32, 26.84], [-11.06, -2.23, 27.28], [-9.69, -0.5, 28.2], [-8.36, -4.8, 28.54], [-6.83, -3.24, 29.34], [-8.24, -2.14, 31.03], [-10.2, -4.65, 30.79], [-8.16, -9.39, 7.37], [-6.74, -7.89, 6.55], [-5.14, -0.29, 8.02], [-9.83, -10.46, 8.44], [-5.93, -8.56, 8.7], [-4.3, -6.85, 9.5], [-8.33, -11.12, 10.18], [-6.98, -9.23, 10.76], [-8.41, -7.39, 11.33], [-9.71, -11.86, 12.01], [-5.56, -9.94, 12.64], [-4.14, -8.02, 13.26], [-8.34, -12.43, 13.88], [-6.98, -10.59, 14.55], [-8.34, -8.7, 15.12], [-6.98, -6.8, 15.7], [-5.56, -11.19, 16.37], [-9.71, -9.38, 16.99], [-5.56, -7.45, 17.61], [-6.92, -11.76, 18.24], [-8.34, -9.95, 18.86], [-6.98, -8.11, 19.52], [-5.56, -12.44, 20.1], [-9.76, -10.54, 20.68], [-5.56, -8.7, 21.34], [-4.14, -6.89, 21.96], [-8.34, -11.19, 22.59], [-6.92, -9.27, 23.21], [-8.34, -7.46, 23.83], [-9.76, -11.85, 24.5], [-5.56, -9.95, 25.08], [-4.21, -8.04, 25.67], [-8.35, -12.38, 26.32], [-6.81, -10.72, 27.02], [-8.26, -8.87, 27.58], [-7.06, -6.77, 28.11], [-5.46, -11.38, 28.99], [-4.3, -9.31, 29.36], [-5.61, -7.48, 30.2], [-5.6, -0.0, 31.28], [-0.12, -10.46, 41.45], [-1.96, -11.49, 38.62], [-0.11, -10.75, 35.56], [-2.79, -8.46, 31.79], [-0.12, -4.24, 41.45], [-1.96, -5.27, 38.62], [-0.16, -4.49, 35.83], [-1.87, -4.16, 31.84], [-9.38, -1.13, 41.45], [-0.11, -2.16, 38.62], [-9.84, -1.21, 35.3], [-11.01, -1.08, 30.65], [-7.53, -10.46, 41.45], [-9.38, -11.49, 38.62], [-7.72, -10.74, 35.68], [-10.31, -9.98, 32.45], [-9.38, -7.35, 41.45], [-0.11, -8.38, 38.62], [-8.91, -7.58, 35.18], [-0.17, -6.6, 33.57], [-7.53, -4.24, 41.45], [-9.38, -5.27, 38.62], [-7.44, -4.54, 35.86], [-8.91, -3.87, 33.33], [-5.68, -1.13, 41.45], [-7.53, -2.16, 38.62], [-5.56, -1.51, 35.6], [-7.73, -0.3, 33.32], [-3.82, -10.46, 41.45], [-5.67, -11.49, 38.62], [-3.93, -10.65, 35.34], [-6.28, -9.79, 32.1], [-5.68, -7.35, 41.45], [-7.53, -8.38, 38.62], [-5.58, -8.07, 35.89], [-8.5, -6.96, 30.73], [-3.82, -4.24, 41.45], [-5.67, -5.27, 38.62], [-3.74, -4.7, 35.45], [-5.47, -3.04, 31.92], [-1.97, -1.13, 41.45], [-3.82, -2.16, 38.62], [-2.15, -1.77, 35.35], [-2.98, -12.4, 32.7], [-1.97, -7.35, 41.45], [-3.82, -8.38, 38.62], [-2.17, -7.83, 35.5], [-5.31, -6.47, 33.29]], "relaxed_positions_A": [[-5.38, -3.16, 7.37], [-3.96, -1.66, 6.55], [-2.36, -6.52, 8.02], [-7.05, -4.24, 8.44], [-3.15, -2.33, 8.7], [-1.52, -0.62, 9.5], [-5.55, -4.89, 10.18], [-4.2, -3.01, 10.76], [-5.63, -1.17, 11.33], [-6.92, -5.64, 12.01], [-2.78, -3.72, 12.64], [-1.36, -1.79, 13.26], [-5.56, -6.21, 13.88], [-4.2, -4.37, 14.55], [-5.56, -2.47, 15.12], [-4.2, -0.58, 15.7], [-2.78, -4.96, 16.37], [-6.92, -3.15, 16.99], [-2.78, -1.23, 17.61], [-4.14, -5.53, 18.24], [-5.56, -3.72, 18.86], [-4.2, -1.89, 19.52], [-2.78, -6.21, 20.1], [-6.98, -4.32, 20.68], [-2.78, -2.48, 21.34], [-1.36, -0.67, 21.96], [-5.56, -4.97, 22.59], [-4.14, -3.05, 23.21], [-5.56, -1.24, 23.83], [-6.98, -5.62, 24.5], [-2.78, -3.73, 25.08], [-1.49, -1.77, 25.58], [-5.52, -6.18, 26.27], [-4.18, -4.35, 26.93], [-5.54, -2.32, 27.48], [-4.05, -0.59, 28.2], [-2.84, -5.07, 28.74], [-1.49, -3.11, 29.28], [-3.15, -1.67, 30.29], [-4.22, -5.41, 30.74], [-2.6, -9.39, 7.37], [-1.18, -7.89, 6.55], [-10.7, -0.29, 8.02], [-4.27, -10.46, 8.44], [-0.37, -8.56, 8.7], [-9.86, -6.85, 9.5], [-2.77, -11.12, 10.18], [-1.42, -9.23, 10.76], [-2.85, -7.39, 11.33], [-4.14, -11.86, 12.01], [0.0, -9.94, 12.64], [-9.71, -8.02, 13.26], [-2.78, -12.43, 13.88], [-1.42, -10.59, 14.55], [-2.78, -8.7, 15.12], [-1.42, -6.8, 15.7], [0.0, -11.19, 16.37], [-4.14, -9.38, 16.99], [0.0, -7.45, 17.61], [-1.36, -11.76, 18.24], [-2.78, -9.95, 18.86], [-1.42, -8.11, 19.52], [0.0, -12.44, 20.1], [-4.2, -10.54, 20.68], [0.0, -8.7, 21.34], [-9.71, -6.89, 21.96], [-2.78, -11.19, 22.59], [-1.36, -9.27, 23.21], [-2.78, -7.46, 23.83], [-4.2, -11.85, 24.5], [0.0, -9.95, 25.08], [-9.73, -8.1, 25.71], [-2.74, -12.32, 26.36], [-1.26, -10.55, 27.04], [-2.76, -8.67, 27.54], [-1.33, -6.83, 28.26], [-10.86, -10.87, 28.95], [-8.68, -9.85, 29.83], [-0.5, -7.28, 30.56], [-1.33, -10.8, 30.82], [-10.94, -3.16, 7.37], [-9.52, -1.66, 6.55], [-7.92, -6.52, 8.02], [-1.49, -4.24, 8.44], [-8.71, -2.33, 8.7], [-7.08, -0.62, 9.5], [-11.11, -4.89, 10.18], [-9.76, -3.01, 10.76], [-0.07, -1.17, 11.33], [-1.36, -5.64, 12.01], [-8.34, -3.72, 12.64], [-6.92, -1.79, 13.26], [0.0, -6.21, 13.88], [-9.76, -4.37, 14.55], [0.0, -2.47, 15.12], [-9.76, -0.58, 15.7], [-8.34, -4.96, 16.37], [-1.36, -3.15, 16.99], [-8.34, -1.23, 17.61], [-9.71, -5.53, 18.24], [0.0, -3.72, 18.86], [-9.76, -1.89, 19.52], [-8.34, -6.21, 20.1], [-1.42, -4.32, 20.68], [-8.34, -2.48, 21.34], [-6.92, -0.67, 21.96], [0.0, -4.97, 22.59], [-9.71, -3.05, 23.21], [0.0, -1.24, 23.83], [-1.42, -5.62, 24.5], [-8.34, -3.73, 25.08], [-7.04, -1.79, 25.62], [-0.02, -6.27, 26.34], [-9.83, -4.33, 26.86], [-11.09, -2.27, 27.39], [-9.77, -0.48, 28.25], [-8.0, -4.83, 28.19], [-6.98, -3.1, 29.32], [-8.46, -1.98, 30.98], [-10.43, -4.99, 30.81], [-8.16, -9.39, 7.37], [-6.74, -7.89, 6.55], [-5.14, -0.29, 8.02], [-9.83, -10.46, 8.44], [-5.93, -8.56, 8.7], [-4.3, -6.85, 9.5], [-8.33, -11.12, 10.18], [-6.98, -9.23, 10.76], [-8.41, -7.39, 11.33], [-9.71, -11.86, 12.01], [-5.56, -9.94, 12.64], [-4.14, -8.02, 13.26], [-8.34, -12.43, 13.88], [-6.98, -10.59, 14.55], [-8.34, -8.7, 15.12], [-6.98, -6.8, 15.7], [-5.56, -11.19, 16.37], [-9.71, -9.38, 16.99], [-5.56, -7.45, 17.61], [-6.92, -11.76, 18.24], [-8.34, -9.95, 18.86], [-6.98, -8.11, 19.52], [-5.56, -12.44, 20.1], [-9.76, -10.54, 20.68], [-5.56, -8.7, 21.34], [-4.14, -6.89, 21.96], [-8.34, -11.19, 22.59], [-6.92, -9.27, 23.21], [-8.34, -7.46, 23.83], [-9.76, -11.85, 24.5], [-5.56, -9.95, 25.08], [-4.19, -8.05, 25.65], [-8.39, -12.41, 26.37], [-6.78, -10.74, 27.0], [-8.23, -8.88, 27.49], [-6.94, -6.88, 28.04], [-5.4, -11.26, 29.01], [-4.2, -9.22, 29.51], [-5.54, -7.55, 30.63], [-5.74, 0.09, 31.23], [-0.08, -10.7, 41.34], [-1.93, -11.73, 38.52], [-0.2, -10.78, 35.52], [-2.87, -8.44, 32.02], [-0.08, -4.48, 41.34], [-1.93, -5.5, 38.52], [-0.09, -4.59, 35.72], [-1.9, -4.27, 32.03], [-9.35, -1.36, 41.34], [-0.08, -2.39, 38.52], [-9.69, -1.44, 35.5], [-11.17, -0.99, 30.62], [-7.5, -10.7, 41.34], [-9.35, -11.73, 38.52], [-7.65, -10.82, 35.66], [-10.14, -10.01, 32.26], [-9.35, -7.59, 41.34], [-0.08, -8.62, 38.52], [-8.82, -7.7, 35.24], [0.15, -6.83, 33.26], [-7.5, -4.48, 41.34], [-9.35, -5.5, 38.52], [-7.39, -4.45, 35.76], [-9.07, -3.9, 33.05], [-5.64, -1.36, 41.34], [-7.49, -2.39, 38.52], [-5.5, -1.58, 35.47], [-7.77, -0.4, 33.2], [-3.79, -10.7, 41.34], [-5.64, -11.73, 38.52], [-3.92, -10.83, 35.44], [-6.25, -9.82, 32.38], [-5.64, -7.59, 41.34], [-7.49, -8.62, 38.52], [-5.56, -8.01, 35.85], [-8.5, -7.04, 30.36], [-3.79, -4.48, 41.34], [-5.64, -5.5, 38.52], [-3.72, -4.64, 35.53], [-5.59, -2.9, 31.79], [-1.94, -1.36, 41.34], [-3.79, -2.39, 38.52], [-1.97, -1.65, 35.27], [-3.13, -12.32, 32.55], [-1.94, -7.59, 41.34], [-3.79, -8.62, 38.52], [-2.13, -7.74, 35.55], [-5.87, -6.3, 33.18]], "largest_force_eV_per_A": 0.072}, "notes_on_the_results": {"warnings": ["The Fermi level has reached r²SCAN's own conduction band, whose carriers hold it back, so the barriers are less sure. The edges are read just behind the relaxed atoms.", "A negative barrier's size isn't reliable, since the edges were corrected after the charge had settled, and the k-mesh misses the band's extremum. It means that there is little or no barrier, and that the other is about the gap.", "The joined cell has rearranged, moving an atom of Se in Cu₂ZnGeSe₄ by 1.5 Å and an atom of Pm in Pm by 3.3 Å, and another search could end elsewhere.", "The crystals have begun to react or mix, and the values include that. These atoms have lost at least half of their shortest bonds to their own crystal, and are bonded to the other: 2 Se of Cu₂ZnGeSe₄ (from Ge to Pm), 1 Ge of Cu₂ZnGeSe₄ (from Se to Pm) and 1 Se of Cu₂ZnGeSe₄ (from Cu to Pm).", "Alone, the slab of Pm has rearranged, moving an atom of Pm by 1.8 Å, much as in the joined cell. Its bare levels are that slab's, and the work is measured against it.", "In the joined cell, through much of the slab of Pm, some distances between neighbours have changed by about 0.5 Å beyond any strain, so it may no longer have the structure that is named."]}, "run_times": ["structure search with the learned potential PET-MAD and D3 (208 atoms): 756 s on 16 vCPUs (AMD EPYC).", "r²SCAN+rVV10 potentials and edges of a bulk crystal in our DFT code (8 atoms): 9 s on 16 vCPUs (Intel Xeon).", "HSE06 band edges of a bulk crystal in our DFT code (8 atoms): 12 s on 16 vCPUs (AMD EPYC).", "r²SCAN+rVV10 relaxation of a slab in our DFT code, 7 runs (160 to 208 atoms): 327 to 5,080 s each on 16 vCPUs (AMD EPYC, Intel Xeon).", "r²SCAN+rVV10 single point of a slab in our DFT code, 4 runs (160 to 208 atoms): 310 to 1,620 s each on 60 vCPUs (Intel Xeon).", "r²SCAN+rVV10 relaxation of a slab in our DFT code (48 atoms): 603 s on 16 vCPUs (AMD EPYC).", "r²SCAN+rVV10 single point of a slab in our DFT code (48 atoms): 212 s on 16 vCPUs (AMD EPYC)."]}